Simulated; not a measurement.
{"film": "amorphous In–Ga–Zn oxide (In:Ga:Zn = 3:1:1)", "defect": "one added F", "series": "Added F atoms in amorphous In–Ga–Zn oxide (In:Ga:Zn = 3:1:1), from site to site", "method": "Plane-wave PAW DFT in our DFT code, at the one k-point (¼, ¼, ¼) and at the film's own fixed lattice. r²SCAN found the structures, with the middle of a smooth cutoff at 330 eV in the searches and then at 540 eV. HSE06, DD-PBE0 and HISS are single points at those structures, at 510 eV. DD-PBE0 has 1/ε∞ = 0.26 of exact exchange, by the film's calculated ε∞, and HISS is a double range-separated hybrid. An even number of electrons was relaxed without spin, and then tested for a lower magnetic state in r²SCAN, but not in the hybrids. \"HSE06, relaxed\" is no single point, but has each structure converged again in HSE06. At each charge DFT relaxed starting structures about the site. Where a first round of those gave a form of the wanted sort, with an even number of electrons, a learned potential proposed more. The lowest form of that sort was taken, which needn't be the lowest in the cell. Where hops were searched, it then settled, step by step, into any lower minimum that it reaches with its charge kept, either over less than 0.2 eV or, if that minimum is no hop away, by a way no higher than its lowest hop. The film wasn't annealed about it. Only the ion F⁻ was searched, between the film's atoms or in the place of an O that it pushes out. The first starts lay within about 3.5 Å of the chosen O, and were followed wherever they relaxed to. A hop moves the defect by over 1.5 Å, or changes which anions are bonded to each other. It keeps its charge all the way, and in r²SCAN has a barrier back of at least 0.15 eV. Ways on which the charge leaves for a band weren't aimed at, and don't count. A move of under 2.5 Å counts only if the ion both loses a metal and gains one. Changing places with an O was hardly searched. A hop may only cross the void that it's in, and leaving that can take several times as much, so the lowest doesn't show how mobile it is. A hop's barrier is r²SCAN's highest saddle over the start, with no zero-point energy or correction for images. Where it has several, those within 0.1 eV of that one were tested too, and some lower ones, as where its prefactor is large. Its rate adds the waiting time over any of them that lengthens the wait by a quarter or more in some method. An untested one may still be the slowest. A rate is along that one way, and counts no time in any minimum but the start. A hop's end may fall further. A single hop may be undone, so these aren't the activation energies of diffusion. Climbing-image nudged elastic bands (NEBs) ran towards the likeliest neighbouring minima. A saddle was sought at each hump, and any that converged was relaxed down both sides, until saddles, or NEBs with no hump, joined the two ends, or a few rounds had run. The lowest hops found are given, with each sort of end in turn. Rates are from harmonic transition-state theory with quantum modes and no thermal expansion, times Skodje and Truhlar's tunnelling factor for a parabolic barrier. A prefactor is one saddle's rate divided by exp(−barrier/kT), so it includes the zero-point energy, which the barrier leaves out. Every method's rate has r²SCAN's prefactor, in which any other mode within 15 cm⁻¹ of zero counts as 15. The modes are the whole cell's, at the lower cutoff. Structures and charges are r²SCAN's. A way that was still unjoined after a few rounds of NEBs was dropped, unless those put it under every joined hop, in which case more were run. In, Ga and Zn count as bonded to O, F or N within 2.65, 2.35 and 2.5 Å, and to Cl within 0.35 more. Two anions are bonded within 2.1 Å, or 2.3 with Cl. A metal's count of O leaves out an added O₂. Its bond to O is broken or made if it passes that length by 0.15 Å on both sides.", "film's_making": "The film is modelled by 8 cubic, periodic and stoichiometric cells of 168 atoms, with no surface and no hydrogen of their own. A learned potential cooled each from a melt, at 10 K/ps from 1,900 to 700 K, at no pressure. r²SCAN relaxed the cells to zero pressure, though a cube keeps a shear stress of about 1 GPa, and aged them: it put a vacancy (neutral, and +2) or a proton at each O, or a hydride beside each metal atom, relaxed, undid that and relaxed again, and kept any form that was over 0.04 eV lower with no O–O or metal–metal bond. A wider search can still find lower ones. A sputtered or ALD film isn't made so, and its structure may differ.", "known_errors": "At 14 sites of seven such defects in two compositions, r²SCAN's search was repeated with about twice the starts and paths. Two, of F and Cl in an O's place, found lower starts and hadn't ended. Of the others' 14 lowest barriers, eight stayed within 0.05 eV, and six fell, by 3 to 23%, so a lower hop is often missed. Converged again in cells four times as large, in r²SCAN at the lower cutoff, 13 barriers moved by 0.06 eV (root mean square; 4% of their mean), and one of them by about 20%. Another, which moves 26 atoms, didn't converge there. At the same structures, 94 r²SCAN barriers, none of them O₂'s, differed in VASP by 0.05 eV (root mean square; 4% of their mean), and the oxide ion's by 9%. Against the RPA at the same structures, 131 barriers of F, Cl, N₂ and the oxide ion differed by 8% in r²SCAN, 4% in HSE06, 5% in DD-PBE0 and 14% in HISS (root mean squares, over their mean of 1.3 eV). These defects' prefactors weren't tested, and nor was the harmonic approximation.", "lab_check": "We know of no measured barrier or rate that is surely this defect's, so these values are unchecked.", "cell": {"atoms": "In42 Ga14 Zn14 O98", "side_Å": 13.01, "film's_density_g/cm³": 6.27}, "site": "cell 1, site 124, an O that was chosen at random, apart from its cell's others", "charges": [{"charge": "−1", "start": {"it_is": "a fluoride ion", "its_anions": [{"atom": "F", "its_metals_(and_how_many_O_each_has)": "In at 2.23 Å (5 O), In at 2.34 Å (5 O), In at 2.53 Å (4 O)", "Bader_charge_e": -0.8}]}, "search": "21 relaxations at neighbouring places, 28 NEBs and 25 saddles, some of which may be the same", "hops": [{"hop": "F moves to another place", "its_move_Å": 1.61, "its_metals": {"kept": "In", "lost": "In2", "gained": "In2"}, "saddles_on_the_way": 2, "film's_change": {"furthest_move": "O by 1.68 Å", "move_over_0.5_Å": "2 O, 1 F, 1 Zn and 1 In", "bonds_broken": "3 In–O and 1 Zn–O", "bonds_made": "2 In–O and 1 Zn–O"}, "saddle": {"its_unstable_mode_moves_most": "O", "its_anions": [{"atom": "F", "its_metals_(and_how_many_O_each_has)": "In at 2.09 Å (4 O), In at 2.39 Å (5 O)", "Bader_charge_e": -0.79}], "moving_O's_metals": "In at 2.03 Å (5 O), In at 2.07 Å (5 O)", "atoms_within_3.5_Å_of_the_moving_O_xyz": "O 0.00 0.00 0.00; In 2.01 0.25 -0.21; In -1.17 0.80 1.51; O -2.65 -0.22 0.29; Zn 0.71 -2.58 -0.86; In -2.19 0.82 -1.68; F 1.96 -0.19 2.15; O 1.97 -1.38 -1.65; O 1.58 1.87 -1.87; O -0.33 2.68 1.66; Zn -2.36 -2.07 -0.41; O -2.01 -1.08 -2.40; O 1.08 -2.94 1.06; O -1.00 -0.52 3.13; In 0.68 -1.72 2.77", "imaginary_wavenumber_cm⁻¹": 93}, "end": {"it_is": "a fluoride ion", "its_anions": [{"atom": "F", "its_metals_(and_how_many_O_each_has)": "In at 2.19 Å (4 O), In at 2.20 Å (5 O), In at 2.49 Å (5 O)", "Bader_charge_e": -0.8}]}, "end_over_the_start_eV": {"r²SCAN": 0.31, "HSE06": 0.32, "DD-PBE0": 0.32, "HISS": 0.28, "HSE06, relaxed": 0.33}, "barrier_eV": {"r²SCAN": 0.56, "HSE06": 0.56, "DD-PBE0": 0.57, "HISS": 0.59, "HSE06, relaxed": 0.56}, "barrier's_range_across_methods": {"eV": 0.04, "percent_of_their_mean": 7}, "zero-point_change_eV": 0.0, "rates": {"100 °C": {"prefactor_THz": 1.8, "log10_of_the_rate_per_second": {"r²SCAN": 4.7, "HSE06": 4.6, "DD-PBE0": 4.6, "HISS": 4.2, "HSE06, relaxed": 4.7}, "range_in_decades": 0.5}, "250 °C": {"prefactor_THz": 1.8, "log10_of_the_rate_per_second": {"r²SCAN": 6.9, "HSE06": 6.8, "DD-PBE0": 6.8, "HISS": 6.5, "HSE06, relaxed": 6.9}, "range_in_decades": 0.4}, "400 °C": {"prefactor_THz": 1.9, "log10_of_the_rate_per_second": {"r²SCAN": 8.1, "HSE06": 8.1, "DD-PBE0": 8.0, "HISS": 7.8, "HSE06, relaxed": 8.1}, "range_in_decades": 0.3}}}, {"hop": "F moves to another place", "its_move_Å": 4.55, "its_metals": {"kept": "none", "lost": "In3", "gained": "In3"}, "saddles_on_the_way": 2, "film's_change": {"furthest_move": "F by 4.55 Å", "move_over_0.5_Å": "1 F, 1 Zn and 1 O", "bonds_broken": "1 In–O and 1 Zn–O", "bonds_made": "1 Zn–O"}, "saddle": {"its_unstable_mode_moves_most": "F", "its_anions": [{"atom": "F", "its_metals_(and_how_many_O_each_has)": "In at 2.16 Å (5 O), In at 2.24 Å (4 O)", "Bader_charge_e": -0.8}], "atoms_within_3.5_Å_of_the_moving_F_xyz": "F 0.00 0.00 0.00; In 0.83 -1.42 -1.40; In -2.00 -0.91 0.39; O -2.16 1.09 0.82; O 2.39 0.05 -0.90; O -0.75 -2.42 -0.39; Zn 2.28 1.30 0.62; O 0.79 2.58 1.03; Zn -0.88 2.05 1.85; O 0.20 0.07 -2.97; Ga -0.17 1.90 -2.78; Zn 0.34 3.37 -0.67", "imaginary_wavenumber_cm⁻¹": 86}, "end": {"it_is": "a fluoride ion", "its_anions": [{"atom": "F", "its_metals_(and_how_many_O_each_has)": "In at 2.22 Å (5 O), In at 2.33 Å (4 O), In at 2.35 Å (5 O)", "Bader_charge_e": -0.81}]}, "end_over_the_start_eV": {"r²SCAN": -0.05, "HSE06": -0.08, "DD-PBE0": -0.09, "HISS": -0.18, "HSE06, relaxed": -0.08}, "barrier_eV": {"r²SCAN": 1.06, "HSE06": 1.04, "DD-PBE0": 1.04, "HISS": 1.04, "HSE06, relaxed": 1.03}, "barrier's_range_across_methods": {"eV": 0.03, "percent_of_their_mean": 3}, "zero-point_change_eV": 0.02, "rates": {"100 °C": {"prefactor_THz": 2.3, "log10_of_the_rate_per_second": {"r²SCAN": -2.0, "HSE06": -1.7, "DD-PBE0": -1.7, "HISS": -1.7, "HSE06, relaxed": -1.6}, "range_in_decades": 0.4}, "250 °C": {"prefactor_THz": 2.7, "log10_of_the_rate_per_second": {"r²SCAN": 2.2, "HSE06": 2.4, "DD-PBE0": 2.4, "HISS": 2.4, "HSE06, relaxed": 2.5}, "range_in_decades": 0.3}, "400 °C": {"prefactor_THz": 2.9, "log10_of_the_rate_per_second": {"r²SCAN": 4.5, "HSE06": 4.7, "DD-PBE0": 4.7, "HISS": 4.7, "HSE06, relaxed": 4.7}, "range_in_decades": 0.2}}}], "barriers_of_the_other_hops_that_were_found,_in_r²SCAN_at_the_lower_cutoff_eV": [1.3, 1.44, 1.85]}], "note_on_the_runs": "A run of rough relaxations has up to four, with the time of all and the steps of the longest.", "run_times": ["rough r²SCAN relaxations of a search, in our DFT code, 6 runs (169 atoms): 70 to 725 s each on 4 vCPUs (AMD EPYC, Intel Xeon).", "rough r²SCAN bands, with their saddles and descents, in our DFT code, 28 runs (169 atoms): 272 to 6,003 s each on 4 vCPUs (AMD EPYC, AMD EPYC 9755, Intel Xeon).", "r²SCAN saddle search and single point, in our DFT code, 2 runs (169 atoms): 290 to 335 s each on 8 vCPUs (AMD EPYC 9755).", "single points in HSE06, DD-PBE0, HISS, with the search for lower states, in our DFT code, 4 runs (169 atoms): 40 to 48 s each on one H100.", "HSE06 saddle search and single point, in our DFT code, 2 runs (169 atoms): 35 to 66 s each on one H100.", "r²SCAN relaxation and single point, in our DFT code, 2 runs (169 atoms): 213 to 254 s each on 8 vCPUs (AMD EPYC 9755).", "HSE06 relaxation and single point, in our DFT code, 2 runs (169 atoms): 25 to 28 s each on one H100.", "the whole cell's rough r²SCAN force constants, by finite differences, in our DFT code, 3 runs (169 atoms): 202 to 233 s each on one H100."]}